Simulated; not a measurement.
{"material": "P4/mmm TaRu(101) on C2/c Nb₂O₅(100)", "family": "metals on semiconductors and insulators", "design": {"substrate": "Nb2O5", "film": "TaRu", "fit": 1}, "method": "One abrupt interface between two stoichiometric slabs in vacuum, at 0 K, with the film strained to the substrate. Indices are on the axes of each space group's standard setting. Each crystal was relaxed beforehand in r²SCAN+rVV10 in VASP. The learned potential PET-MAD ranked its faces and endings, and with D3 chose the arrangement, and but for magnetic metals and some other magnets set the film's thinning and inner displacements and each slab's far face, which DFT holds as they are. r²SCAN+rVV10 in our DFT code (PAW, 480 eV, dipole correction) relaxed up to 6 Å on each side of the interface, and the same atoms of each slab alone, for up to three pairs of endings. The values are those of the pair with the highest work of separation less the cost of its two cuts, which is the potential's less what the bare slabs gain in DFT. Band edges are those of the unstrained bulk crystals in HSE06, plus any spin–orbit shift from r²SCAN in VASP, lined up by the atoms' potentials in each slab's middle, and followed to the interface along any field there.", "check_against_measurements": {"summary": "The barriers were compared with published measurements on 249 pairs, whatever face was measured and with a pair's two barriers related by its measured gap, and were 0.45 eV off for electrons and 0.53 for holes (root mean square), with the largest misses on wide gaps. Their differences between two substrates under one metal beat predicting none, though for electrons only narrowly without the gaps of over 5 eV, but those between two metals on one substrate didn't: they were 0.44 eV off against 0.38, though 70% of those measured at 0.2 eV or more had the right sign. The works were compared with those of 62 pairs, mostly from liquid drops on ceramics or glass and then raised by 28% (the median by which the solid metals' calculated surface energies exceed their liquids' measured surface tensions), and were 0.76 J/m² too high on average, most of all on nitrides, SiC and diamond, and their differences were worse than predicting none (1.04 against 0.54 J/m²). The dipole is unchecked. Where two metals' barriers were calculated to differ by 0.65 eV or more, the measured difference was typically a third of that, so a ranking of metals is the calculation's, and may not hold in real contacts. The 25 electron barriers that were calculated at 0.6 eV or less, with 1.5 eV or more for holes, were 0.5 eV too low on average. About a fifth of the library was added after this comparison: most of its magnets, ordered alloys and semimetals, every crystal of over 24 atoms, and those with Pr, Nd or a noble gas. Eleven electron barriers with those metals, seven of them Cr's, were then 0.77 eV off, or 0.43 without Cr on BN, which was 2.2 eV too low. Three more were stopped unfinished.", "properties": {"electron barrier": {"bar": "missed, with an error in a change of substrate of 0.63 eV, against a bar of 0.40 and 1.31 for predicting no change", "least_change_taken_as_resolved": "0.65 eV"}, "hole barrier": {"bar": "missed, with an error in a change of substrate of 0.80 eV, against a bar of 0.40 and 1.71 for predicting no change", "least_change_taken_as_resolved": "0.8 eV"}}, "failed": {"a barrier's change between two metals on one substrate": "an error of 0.44 eV, against a bar of 0.40 and 0.38 for predicting no change", "work of separation": "an error in a change of 1.04 J/m², against a bar of 0.45 and 0.54 for predicting no change"}}, "known_limit": "Against measurements of liquid metals on crystals with a gap, this method's works of separation did worse than predicting no change. They are those of ideal, clean faces, and can be many times the measured ones, above all on diamond, SiC and nitrides. Our DFT code often warns that a k-mesh, which is shifted off Γ, lacks the crystal's symmetry. For 107 bulk crystals with that warning, the HSE06 gaps were within 0.1 eV of VASP's. Its effect on the slabs is untested.", "warnings": ["Nothing tests how far the two crystals would react in time, or whether this interface could be grown. Other faces, endings or oxygen contents can give very different values."], "caution": "Some of these results are doubtful; see the notes after them.", "substrate": {"formula": "Nb2O5", "space_group": "C2/c", "lattice_lengths_A": [12.77, 4.868, 5.545], "face": "(100)", "cells_in_the_ending": 1, "outer_planes_before_relaxing": "O₂, Nb₂ at 0.8 Å, O₂ at 1.2 Å, O₂ at 2.5 Å", "on_the_relaxed_bare_face": "each element's outermost atom lies at a depth of 0.0 Å for O and 0.9 Å for Nb", "hse06_gap_eV": 4.11, "r2scan_rvv10_gap_without_spin_orbit_coupling_eV": 3.09, "spin_orbit_coupling_included": true, "bare_ionisation_energy_eV": 8.82, "bare_electron_affinity_eV": 4.72}, "film": {"formula": "TaRu", "space_group": "P4/mmm", "lattice_lengths_A": [3.042, 3.042, 3.378], "face": "(101)", "cells_in_the_ending": 1, "outer_planes_before_relaxing": "TaRu, TaRu at 2.3 Å", "on_the_relaxed_bare_face": "each element's outermost atom lies at a depth of 0.0 Å for Ta and 0.2 Å for Ru", "note": "The lattice lengths are the unstrained crystal's, and the bare levels the strained film's.", "bare_work_function_eV": 4.75}, "fit": "6 cells of TaRu(101) on 3 of Nb₂O₅(100), with [1-1-1] along [001], in 81.0 Å² and 198 atoms; the film is strained by +2.5% and −4.8% in the plane and +1.6% along its normal", "values": {"electron_barrier_eV": 0.29, "hole_barrier_eV": 3.82, "work_of_separation_J_per_m2": 2.33, "shortest_distance_across_A": 1.99, "interface_dipole_eV": -0.26}, "standard_errors": {"electron_barrier_eV": 0.2, "hole_barrier_eV": 0.2, "interface_dipole_eV": 0.2}, "definitions": {"electron_barrier_eV": "The substrate's conduction edge less the Fermi level.", "hole_barrier_eV": "The Fermi level less the substrate's valence edge.", "work_of_separation_J_per_m2": "The energy to part the interface into two relaxed slabs, with the film still strained.", "shortest_distance_across_A": "The shortest distance between an atom of the substrate and one of the film.", "interface_dipole_eV": "How far joining raises the film's levels against the substrate's, from where a common vacuum level puts them.", "standard_errors": "Rough allowances for tied endings, a field in a slab, charge in r²SCAN's bands or a semimetal's gap on the k-mesh. They aren't statistical, and leave out the method's own error."}, "search": ["the learned potential PET-MAD, with D3's dispersion, relaxed 32 placings, and has a work of separation of 2.70 J/m² for this one", "Nb₂O₅ ends, before relaxing and in one cell of its face, in O₂, Nb₂ at 0.8 Å, O₂ at 1.2 Å, O₂ at 2.5 Å", "TaRu ends, before relaxing and in one cell of its face, in TaRu, TaRu at 2.3 Å"], "other_endings": [], "bonding": "shortest distance across 1.99 Å (Ta–O, the film's atom first); contacts within 1.17 times their covalent radii and 0.7 Å of both atoms' shortest: Ta–O 13.6 per nm² at 1.99–2.26 Å, Ru–O 3.7 per nm² at 2.06–2.11 Å, Ru–Nb 4.9 per nm² at 2.54–3.41 Å", "structure": {"cell_A": [[0.0, 5.545, 0.0], [-14.604, 0.0, 0.0], [0.0, 0.0, 44.8]], "symbols": "O O Nb Nb O O O O O O Nb Nb O O O O Nb Nb O O O O O O Nb Nb O O O O Nb Nb O O O O O O Nb Nb O O O O Nb Nb O O O O O O Nb Nb O O O O Nb Nb O O O O O O Nb Nb O O O O Nb Nb O O O O O O Nb Nb O O O O Nb Nb O O O O O O Nb Nb O O O O Nb Nb O O O O O O Nb Nb O O O O Nb Nb O O O O O O Nb Nb O O Ta Ru Ta Ru Ta Ru Ta Ru Ta Ru Ta Ru Ta Ru Ta Ru Ta Ru Ta Ru Ta Ru Ta Ru Ta Ru Ta Ru Ta Ru Ta Ru Ta Ru Ta Ru Ta Ru Ta Ru Ta Ru Ta Ru Ta Ru Ta Ru Ta Ru Ta Ru Ta Ru Ta Ru Ta Ru Ta Ru Ta Ru Ta Ru Ta Ru Ta Ru Ta Ru Ta Ru", "substrate_atoms": 126, "positions_from_the_learned_potential_A": [[-9.59, 5.12, 7.08], [-5.01, 2.35, 7.08], [-8.66, 3.54, 7.88], [-5.95, 0.77, 7.88], [-7.41, 2.12, 7.86], [-7.2, 4.9, 7.86], [-5.38, 0.87, 9.67], [-9.22, 3.64, 9.67], [-7.02, 2.78, 11.01], [-7.58, 0.01, 11.01], [-6.05, 1.32, 11.41], [-8.55, 4.09, 11.41], [-5.22, 4.97, 12.21], [-9.38, 2.2, 12.21], [-6.95, 1.14, 13.31], [-7.65, 3.91, 13.31], [-6.13, 4.81, 14.12], [-8.48, 2.03, 14.12], [-5.14, 3.34, 14.5], [-9.46, 0.57, 14.5], [-7.79, 2.5, 15.84], [-6.82, 5.27, 15.84], [-9.46, 4.43, 17.18], [-5.14, 1.66, 17.18], [-8.48, 2.97, 17.57], [-6.13, 0.19, 17.57], [-7.65, 1.09, 18.38], [-6.95, 3.86, 18.38], [-9.41, 2.78, 19.5], [-5.18, 0.01, 19.55], [-8.54, 0.94, 20.28], [-6.1, 3.73, 20.37], [-7.71, 4.94, 20.65], [-7.05, 2.21, 20.76], [-5.67, 4.39, 22.08], [-9.37, 1.34, 21.95], [-7.54, 0.92, 24.06], [-7.95, 3.61, 23.43], [-6.36, 4.72, 23.91], [-9.13, 2.22, 23.65], [-5.26, 3.01, 24.23], [-10.12, 0.14, 24.12], [-4.73, 5.12, 7.08], [-0.14, 2.35, 7.08], [-3.79, 3.54, 7.88], [-1.09, 0.77, 7.88], [-2.54, 2.12, 7.86], [-2.33, 4.9, 7.86], [-0.51, 0.87, 9.67], [-4.36, 3.64, 9.67], [-2.15, 2.78, 11.01], [-2.72, 0.01, 11.01], [-1.18, 1.32, 11.41], [-3.68, 4.09, 11.41], [-0.35, 4.97, 12.21], [-4.52, 2.2, 12.21], [-2.08, 1.14, 13.31], [-2.79, 3.91, 13.31], [-1.26, 4.81, 14.12], [-3.61, 2.03, 14.12], [-0.28, 3.34, 14.5], [-4.59, 0.57, 14.5], [-2.92, 2.5, 15.84], [-1.95, 5.27, 15.84], [-4.59, 4.43, 17.18], [-0.28, 1.66, 17.18], [-3.61, 2.97, 17.57], [-1.26, 0.19, 17.57], [-2.79, 1.09, 18.38], [-2.08, 3.86, 18.38], [-4.54, 2.78, 19.55], [-0.24, 5.49, 19.39], [-3.75, 1.04, 20.37], [-1.16, 3.72, 20.2], [-2.41, 5.23, 21.1], [-2.21, 2.35, 20.58], [-0.34, 3.8, 22.07], [-4.25, 1.49, 22.06], [-1.69, 1.8, 23.11], [-2.67, 4.0, 23.79], [-1.47, 5.38, 22.99], [-3.44, 2.0, 23.93], [-14.53, 2.69, 25.02], [-4.61, 0.21, 24.41], [-14.46, 5.12, 7.08], [-9.88, 2.35, 7.08], [-13.53, 3.54, 7.88], [-10.82, 0.77, 7.88], [-12.27, 2.12, 7.86], [-12.07, 4.9, 7.86], [-10.25, 0.87, 9.67], [-14.09, 3.64, 9.67], [-11.89, 2.78, 11.01], [-12.45, 0.01, 11.01], [-10.92, 1.32, 11.41], [-13.42, 4.09, 11.41], [-10.09, 4.97, 12.21], [-14.25, 2.2, 12.21], [-11.82, 1.14, 13.31], [-12.52, 3.91, 13.31], [-11.0, 4.81, 14.12], [-13.35, 2.03, 14.12], [-10.01, 3.34, 14.5], [-14.33, 0.57, 14.5], [-12.66, 2.5, 15.84], [-11.68, 5.27, 15.84], [-14.33, 4.43, 17.18], [-10.01, 1.66, 17.18], [-13.35, 2.97, 17.57], [-11.0, 0.19, 17.57], [-12.52, 1.09, 18.38], [-11.82, 3.86, 18.38], [-14.26, 2.75, 19.49], [-10.16, 0.0, 19.52], [-13.35, 0.9, 20.17], [-10.87, 3.7, 20.28], [-12.33, 5.1, 21.09], [-12.04, 2.31, 20.66], [-10.38, 3.92, 22.12], [-14.55, 1.04, 21.67], [-12.39, 1.31, 23.14], [-12.86, 3.76, 23.69], [-11.65, 5.13, 23.12], [-14.14, 2.26, 23.12], [-10.65, 3.12, 24.75], [-14.57, 0.39, 24.13], [-3.43, 0.74, 37.72], [-5.86, 1.66, 37.48], [-4.65, 2.6, 35.4], [-4.65, 5.36, 35.42], [-3.48, 0.8, 33.11], [-5.91, 1.72, 33.11], [-4.69, 2.76, 30.7], [-4.74, 5.42, 31.0], [-4.1, 1.0, 28.62], [-6.53, 2.03, 28.44], [-5.34, 2.97, 26.19], [-5.32, 0.24, 26.44], [-5.86, 4.44, 37.72], [-8.29, 5.36, 37.48], [-7.08, 0.75, 35.4], [-7.09, 3.51, 35.42], [-5.91, 4.5, 33.11], [-8.34, 5.42, 33.11], [-7.13, 0.88, 30.73], [-7.19, 3.56, 31.0], [-6.57, 4.72, 28.59], [-8.97, 0.22, 28.38], [-7.7, 1.09, 26.06], [-7.74, 3.92, 26.45], [-10.73, 0.74, 37.72], [-13.16, 1.66, 37.48], [-11.95, 2.6, 35.4], [-11.95, 5.36, 35.42], [-10.78, 0.8, 33.11], [-13.21, 1.72, 33.11], [-11.99, 2.76, 30.65], [-12.05, 5.43, 30.96], [-11.44, 1.02, 28.49], [-13.82, 2.08, 28.31], [-12.58, 3.08, 25.73], [-12.59, 0.22, 26.43], [-8.3, 2.59, 37.72], [-10.73, 3.51, 37.48], [-9.51, 4.44, 35.4], [-9.52, 1.66, 35.42], [-8.34, 2.65, 33.11], [-10.78, 3.57, 33.11], [-9.57, 4.6, 30.7], [-9.62, 1.73, 30.99], [-9.02, 2.88, 28.6], [-11.39, 3.88, 28.31], [-10.14, 4.88, 25.96], [-10.11, 2.06, 26.44], [-13.16, 4.44, 37.72], [-0.99, 5.36, 37.48], [-14.38, 0.75, 35.4], [-14.39, 3.51, 35.42], [-13.21, 4.5, 33.11], [-1.04, 5.42, 33.11], [-14.43, 0.9, 30.65], [-14.47, 3.57, 30.97], [-13.84, 4.74, 28.46], [-1.65, 0.22, 28.44], [-0.56, 1.0, 26.03], [-0.59, 3.97, 26.49], [-0.99, 2.59, 37.72], [-3.43, 3.51, 37.48], [-2.21, 4.44, 35.4], [-2.22, 1.66, 35.42], [-1.04, 2.65, 33.11], [-3.48, 3.57, 33.11], [-2.26, 4.59, 30.72], [-2.31, 1.73, 30.99], [-1.67, 2.91, 28.55], [-4.08, 3.93, 28.42], [-3.01, 4.88, 25.56], [-2.94, 2.03, 26.49]], "relaxed_positions_A": [[-9.59, 5.12, 7.08], [-5.01, 2.35, 7.08], [-8.66, 3.54, 7.88], [-5.95, 0.77, 7.88], [-7.41, 2.12, 7.86], [-7.2, 4.9, 7.86], [-5.38, 0.87, 9.67], [-9.22, 3.64, 9.67], [-7.02, 2.78, 11.01], [-7.58, 0.01, 11.01], [-6.05, 1.32, 11.41], [-8.55, 4.09, 11.41], [-5.22, 4.97, 12.21], [-9.38, 2.2, 12.21], [-6.95, 1.14, 13.31], [-7.65, 3.91, 13.31], [-6.13, 4.81, 14.12], [-8.48, 2.03, 14.12], [-5.14, 3.34, 14.5], [-9.46, 0.57, 14.5], [-7.79, 2.5, 15.84], [-6.82, 5.27, 15.84], [-9.46, 4.43, 17.18], [-5.14, 1.66, 17.18], [-8.48, 2.97, 17.57], [-6.13, 0.19, 17.57], [-7.65, 1.09, 18.38], [-6.95, 3.86, 18.38], [-9.4, 2.8, 19.48], [-5.18, 0.0, 19.53], [-8.53, 0.98, 20.3], [-6.06, 3.77, 20.42], [-7.67, 4.99, 20.67], [-7.07, 2.22, 20.76], [-5.57, 4.32, 22.07], [-9.43, 1.38, 21.95], [-7.55, 1.02, 24.1], [-7.92, 3.66, 23.32], [-6.35, 4.72, 24.07], [-9.04, 2.27, 23.62], [-5.24, 3.03, 24.26], [-10.09, 0.17, 24.15], [-4.73, 5.12, 7.08], [-0.14, 2.35, 7.08], [-3.79, 3.54, 7.88], [-1.09, 0.77, 7.88], [-2.54, 2.12, 7.86], [-2.33, 4.9, 7.86], [-0.51, 0.87, 9.67], [-4.36, 3.64, 9.67], [-2.15, 2.78, 11.01], [-2.72, 0.01, 11.01], [-1.18, 1.32, 11.41], [-3.68, 4.09, 11.41], [-0.35, 4.97, 12.21], [-4.52, 2.2, 12.21], [-2.08, 1.14, 13.31], [-2.79, 3.91, 13.31], [-1.26, 4.81, 14.12], [-3.61, 2.03, 14.12], [-0.28, 3.34, 14.5], [-4.59, 0.57, 14.5], [-2.92, 2.5, 15.84], [-1.95, 5.27, 15.84], [-4.59, 4.43, 17.18], [-0.28, 1.66, 17.18], [-3.61, 2.97, 17.57], [-1.26, 0.19, 17.57], [-2.79, 1.09, 18.38], [-2.08, 3.86, 18.38], [-4.53, 2.78, 19.53], [-0.26, 5.49, 19.37], [-3.76, 1.05, 20.37], [-1.15, 3.75, 20.21], [-2.4, 5.24, 21.06], [-2.22, 2.37, 20.58], [-0.34, 3.83, 22.06], [-4.27, 1.46, 22.05], [-1.71, 1.85, 23.1], [-2.69, 4.02, 23.8], [-1.51, 5.44, 22.98], [-3.45, 2.04, 23.96], [-14.47, 2.66, 25.02], [-4.64, 0.26, 24.4], [-14.46, 5.12, 7.08], [-9.88, 2.35, 7.08], [-13.53, 3.54, 7.88], [-10.82, 0.77, 7.88], [-12.27, 2.12, 7.86], [-12.07, 4.9, 7.86], [-10.25, 0.87, 9.67], [-14.09, 3.64, 9.67], [-11.89, 2.78, 11.01], [-12.45, 0.01, 11.01], [-10.92, 1.32, 11.41], [-13.42, 4.09, 11.41], [-10.09, 4.97, 12.21], [-14.25, 2.2, 12.21], [-11.82, 1.14, 13.31], [-12.52, 3.91, 13.31], [-11.0, 4.81, 14.12], [-13.35, 2.03, 14.12], [-10.01, 3.34, 14.5], [-14.33, 0.57, 14.5], [-12.66, 2.5, 15.84], [-11.68, 5.27, 15.84], [-14.33, 4.43, 17.18], [-10.01, 1.66, 17.18], [-13.35, 2.97, 17.57], [-11.0, 0.19, 17.57], [-12.52, 1.09, 18.38], [-11.82, 3.86, 18.38], [-14.26, 2.77, 19.46], [-10.14, 0.02, 19.49], [-13.35, 0.93, 20.2], [-10.86, 3.73, 20.29], [-12.34, 5.12, 21.05], [-12.02, 2.33, 20.66], [-10.37, 3.99, 22.1], [-14.58, 1.04, 21.66], [-12.41, 1.32, 23.16], [-12.84, 3.77, 23.67], [-11.62, 5.18, 23.18], [-14.16, 2.3, 23.09], [-10.57, 3.14, 24.74], [-14.61, 0.38, 24.09], [-3.58, 0.69, 37.71], [-6.01, 1.61, 37.46], [-4.79, 2.54, 35.39], [-4.8, 5.31, 35.41], [-3.62, 0.75, 33.1], [-6.06, 1.67, 33.1], [-4.86, 2.7, 30.72], [-4.89, 5.37, 30.99], [-4.03, 1.03, 28.62], [-6.48, 2.04, 28.47], [-5.3, 2.97, 26.25], [-5.28, 0.27, 26.41], [-6.01, 4.39, 37.71], [-8.44, 5.31, 37.46], [-7.23, 0.69, 35.39], [-7.23, 3.46, 35.41], [-6.06, 4.44, 33.1], [-8.49, 5.37, 33.1], [-7.32, 0.84, 30.74], [-7.33, 3.53, 30.99], [-6.5, 4.76, 28.64], [-8.92, 0.24, 28.41], [-7.67, 1.14, 26.13], [-7.67, 3.98, 26.44], [-10.88, 0.69, 37.71], [-13.31, 1.61, 37.46], [-12.09, 2.54, 35.39], [-12.1, 5.31, 35.41], [-10.92, 0.75, 33.1], [-13.36, 1.67, 33.1], [-12.17, 2.71, 30.68], [-12.22, 5.4, 30.93], [-11.38, 1.06, 28.5], [-13.77, 2.06, 28.32], [-12.52, 3.09, 25.68], [-12.54, 0.2, 26.4], [-8.44, 2.54, 37.71], [-10.87, 3.46, 37.46], [-9.66, 4.39, 35.39], [-9.67, 1.61, 35.41], [-8.49, 2.59, 33.1], [-10.92, 3.52, 33.1], [-9.75, 4.56, 30.7], [-9.78, 1.71, 30.96], [-8.95, 2.94, 28.58], [-11.34, 3.89, 28.33], [-10.07, 4.9, 26.0], [-10.06, 2.06, 26.42], [-13.31, 4.39, 37.71], [-1.14, 5.31, 37.46], [-14.53, 0.69, 35.39], [-14.54, 3.46, 35.41], [-13.36, 4.44, 33.1], [-1.19, 5.37, 33.1], [-14.61, 0.85, 30.68], [-14.63, 3.53, 30.95], [-13.77, 4.74, 28.48], [-1.59, 0.21, 28.44], [-0.46, 0.99, 26.07], [-0.55, 3.99, 26.44], [-1.14, 2.54, 37.71], [-3.57, 3.46, 37.46], [-2.36, 4.39, 35.39], [-2.36, 1.61, 35.41], [-1.19, 2.59, 33.1], [-3.62, 3.52, 33.1], [-2.43, 4.54, 30.72], [-2.46, 1.69, 30.97], [-1.6, 2.93, 28.53], [-4.03, 3.92, 28.42], [-2.96, 4.88, 25.6], [-2.88, 2.02, 26.43]], "largest_force_eV_per_A": 0.041}, "notes_on_the_results": {"warnings": ["Alone, the slab of Nb₂O₅ has states deep in its gap, as a face that isn't fully reconstructed does. Its bare levels, the dipole and the work may therefore be far from a real surface's, and so may the line-up where the crystals hardly bond.", "The Fermi level has reached r²SCAN's own conduction band, whose carriers hold it back, so the barriers are less sure. The edges are read just behind the relaxed atoms.", "The joined cell has rearranged, moving an atom of O in Nb₂O₅ by 1.4 Å, and another search could end elsewhere.", "The crystals have begun to react or mix, and the values include that. These atoms have lost at least half of their shortest bonds to their own crystal, and are bonded to the other: 1 O of Nb₂O₅ (from Nb to Ta) and 1 O of Nb₂O₅ (from Nb to Ru)."]}, "run_times": ["structure search with the learned potential PET-MAD and D3 (198 atoms): 449 s on 16 vCPUs (Intel Xeon).", "r²SCAN+rVV10 potentials and edges of a bulk crystal in our DFT code (14 atoms): 8 s on 16 vCPUs (Intel Xeon).", "HSE06 band edges of a bulk crystal in our DFT code (14 atoms): 19 s on 16 vCPUs (Intel Xeon).", "r²SCAN+rVV10 relaxation of a slab in our DFT code, 3 runs (72 to 198 atoms): 172 to 2,947 s each on 16 vCPUs (AMD EPYC, Intel Xeon).", "r²SCAN+rVV10 single point of a slab in our DFT code, 3 runs (72 to 198 atoms): 75 to 869 s each on 16 vCPUs (AMD EPYC, Intel Xeon)."]}